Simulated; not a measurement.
{"formula": "La3Mg2Bi6", "space_group": "C2/m", "property": "orbital make-up of the electronic states", "method": {"name": "r²SCAN+rVV10, with Löwdin's projections of the states", "program": "our DFT code", "known_error": "In our tests on 61 crystals, our DFT code and VASP agreed within 0.05 eV on a centre and 1 point on a share nine times in ten, but another choice of orbitals often changes a share by 10 to 60% of itself, and typically moves a centre by 0.1 eV, or by 0.3 for an early metal's d and 0.7 for a metal's p."}, "notes": ["Our DFT code projects the states on free atoms' orbitals, made orthogonal by Löwdin's method, and our own script averages over energy, so counts and shares are approximate.", "A shell's centre is the mean energy of the middle 80% of its filled states, over all its element's atoms, and its marks are the means around their 10% and 90% points. Its count includes its share of the bonds, so a formally empty shell has one too.", "Energies are from the Fermi level, and states are counted down to −12 eV, or −17 for La 5d, Bi 6s and Bi 6p. A shell may have gaps between its marks, so its centre is a mean and needn't be a level. Weight in a distant band can pull a mark far out, and the centre too.", "Densities of states are of both spins, and are converged to about 5%, except beside narrow peaks and in dips. Those at the Fermi level are averaged over about 0.1 eV, so beside a steep edge they take in its tail.", "The rest of the states lies in shells that aren't named, such as most elements' outer s, or in no orbital, as between the atoms. Most metals' empty p shells aren't projected on, so their neighbours' counts and shares take in part of that weight.", "The d shell of La is wide enough to take in part of the neighbours' states, so its weight in the filled states and at the Fermi level can be too high.", "The f shell of La is empty in the free atom, so its count is mixed in from other states, and its weight in the filled states and at the Fermi level depends much on the projection.", "These states are calculated without spin–orbit coupling, which would split Bi 6p."], "structure": {"cell": {"a": 23.061, "b": 4.528, "c": 13.653, "beta": 101.36}, "sites": [["La", "4i", 0.1106, 0, 0.865], ["La", "4i", 0.1123, 0, 0.5433], ["La", "4i", 0.1142, 0, 0.2042], ["Mg", "4i", 0.2515, 0, 0.094], ["Mg", "4i", 0.2518, 0, 0.4065], ["Bi", "2a", 0, 0, 0], ["Bi", "2d", 0, 0.5, 0.5], ["Bi", "4i", 0.0031, 0, 0.3347], ["Bi", "4i", 0.3319, 0, 0.609], ["Bi", "4i", 0.3326, 0, 0.9466], ["Bi", "4i", 0.337, 0, 0.2781], ["Bi", "4i", 0.4977, 0, 0.8326]], "relaxed_in": "r²SCAN+rVV10", "starting_structure": "a guess, made by putting other elements into another crystal's structure, and relaxing or resizing it with learned potentials"}, "values": {"filled_shells": {"La 5d": {"electrons_per_atom": 2.0, "centre_eV": null, "lower_mark_eV": null, "upper_mark_eV": -1.1}, "La 4f": {"electrons_per_atom": 0.2, "centre_eV": -1.54, "lower_mark_eV": -4.1, "upper_mark_eV": -0.5}, "Bi 6s": {"electrons_per_atom": 1.7, "centre_eV": -10.9, "lower_mark_eV": -12.0, "upper_mark_eV": -8.3}, "Bi 6p": {"electrons_per_atom": 3.7, "centre_eV": -2.45, "lower_mark_eV": -4.3, "upper_mark_eV": -1.1}}, "states_at_the_fermi_level_per_eV_per_atom": 0.13, "mean_states_per_eV_per_atom_in_ranges_from_the_fermi_level": {"−1.5 to 0 eV": 0.42, "−0.3 to 0 eV": 0.14, "0 to 0.3 eV": 0.15, "0 to 1.5 eV": 0.71}, "shares_at_the_fermi_level_percent": {"Bi 6p": 55, "La 5d": 25, "La 4f": 8, "Bi 6s": 6, "the rest": 5}, "states_at_the_fermi_level_per_eV_per_atom_of_its_element": {"La 5d": 0.12, "La 4f": 0.037, "Bi 6s": 0.014, "Bi 6p": 0.13}}, "ground_state": {"method": "r²SCAN+rVV10", "program": "our DFT code", "energy_above_hull_meV_per_atom": 0, "magnetic_order": "none"}, "notes_on_the_results": {"notes": ["Part of La 5d lies far down, among the s bands, which pull its lower mark down to −8.4 eV, and can pull its centre too, which comes out at −2.57 eV, so neither is given as a value.", "Within 1.5 eV of the Fermi level the density of states, per eV and atom and averaged over about 0.1 eV, is highest (3.09) at the upper end of that range. Within 1.5 eV of the Fermi level it is lowest (0.064) at −0.65 eV."]}, "run_times": {"this_property": ["Our DFT code, r²SCAN+rVV10 single point with density of states (22 atoms, 192 k-points, 1,125-point k-mesh for the density of states): 6.4 min on 16 vCPUs (Intel Xeon)."]}}